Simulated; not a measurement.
{"formula": "Hf3Pd12Cu", "space_group": "P4/mmm", "property": "plasma frequency and Fermi velocity", "method": {"name": "r²SCAN", "program": "The DFT code and BoltzTraP2 26.3.1", "known_error": "In our tests on 28 metals, its plasma frequencies missed the measured ones by 13% in the median and were mostly too high, most of all in the magnets Fe and FeSn, at 1.7 and 2.6 times the measured."}, "notes": ["BoltzTraP2 interpolated the bands from 546 irreducible k-points. The sums over the Fermi surface are at 300 K, without spin–orbit coupling. The plasma frequency is Drude's, unscreened. All electrons are taken to have one mean free path λ, which isn't calculated. Correlations that make electrons heavier are left out."], "structure": {"cell": {"a": 3.959, "c": 15.749}, "sites": [["Hf", "1a", 0, 0, 0], ["Hf", "2g", 0, 0, 0.2581], ["Pd", "1c", 0.5, 0.5, 0], ["Pd", "1d", 0.5, 0.5, 0.5], ["Pd", "2h", 0.5, 0.5, 0.2517], ["Pd", "4i", 0, 0.5, 0.126], ["Pd", "4i", 0, 0.5, 0.378], ["Cu", "1b", 0, 0, 0.5]], "relaxed_in": "r²SCAN", "starting_structure": "a guess, made by putting other elements into another crystal's structure, and relaxing or resizing it with learned potentials"}, "values": {"plasma_frequency_eV": 3.44, "rms_fermi_velocity_1e5_m_per_s": 4.14, "resistivity_times_mean_free_path_1e-16_ohm_m2": 20.9, "lowest_plasma_frequency_eV": 2.31, "highest_plasma_frequency_eV": 3.89, "resistivity_times_mean_free_path_along_best_axis_1e-16_ohm_m2": 17.3, "resistivity_times_mean_free_path_along_worst_axis_1e-16_ohm_m2": 35.1}, "ground_state": {"method": "r²SCAN", "program": "dft", "energy_above_hull_meV_per_atom": 9, "magnetic_order": "none"}, "notes_on_the_results": {"notes": ["The plasma frequency is 3.89 eV in the ab plane and 2.31 along c, with a root mean square of 3.44. On their own k-mesh, these sums have 0.41 states per eV and atom at the Fermi level.", "The resistivity times λ is 17.3 × 10⁻¹⁶ Ω m² in the ab plane and 35.1 along c, with a harmonic mean of 20.9."]}, "run_times": {"this_property": ["r²SCAN single point with band energies, 7 runs (16 atoms, 196 k-points): from 7 s (bands at 44 k-points) to 79 s (bands at 546 k-points) on 16 vCPUs, summing to 4.5 min.", "BoltzTraP2, band interpolation and Boltzmann transport, 4 runs (16 atoms, 10 bands): from 8 s (44 irreducible k-points) to 9 s (225 irreducible k-points) on 4 vCPUs (AMD EPYC), summing to 33 s.", "Together these used 74 vCPU-minutes."]}}